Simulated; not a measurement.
{"subject": "Segregation of Ta to the Σ13 (510)[001] symmetric tilt boundary of Mo (bcc)", "series": ["Guests at the Σ13 (510)[001] symmetric tilt boundary of Mo (bcc), in which the guest changes", "Ta at the grain boundaries of Mo (bcc), in which the boundary changes", "Ta at the Σ13 (510)[001] symmetric tilt boundary of bcc metals, in which the host changes"], "method": "Plane-wave PAW r²SCAN, at a cutoff of 450 eV, with no spin–orbit coupling, zero-point energy or entropy. The periodic cell has 126 sites and one guest for every 0.76 nm² of the boundary, 9.3 Å from its images. Its size is fixed, and its second boundary, whose atoms are held, is 13.2 Å away. The learned potential PET-MAD proposed forms at the boundary from 22 starts. r²SCAN relaxed 6 of those forms, mostly the likeliest to be lowest. The perfect crystal, in a cell of 128 sites, was searched likewise. The starts had the guest both on sites and in holes, and an atom that it replaces goes to the perfect crystal. A guest beside a vacancy wasn't tried, and a large one may lie lower there. Relaxations ran to 0.015 eV/Å, looser than the program's default, on 6 k-points with a Gaussian smearing of 0.25 eV. Each energy is a single point on 30 k-points, at a smearing of 0.15 eV, with a search for lower electronic states, extrapolated to no smearing. In those the program solves a few k-points and interpolates to the rest, which isn't its default, and the search's trials take a coarser mesh. The other cells' meshes are about as dense. The other methods are such single points on r²SCAN's lowest structures, scaled to their own volume of Mo: PBEsol (300 eV, lengths × 0.9932) and RPBE (300 eV, lengths × 1.008). Neighbours are an element's atoms up to 1.25 times as far as its nearest. A segregation energy is a form's energy less that of the guest's lowest form in the perfect crystal, so a negative one means that the boundary binds it. Whether the guest would dissolve or precipitate isn't tested.", "known_errors": "In our tests on 14 cases in metals, twice the area moved the lowest segregation energy by 0.04 eV on average (6% of the mean size, and at most 0.20 eV), and the change in the work of separation by 0.05 eV on average (5% of the mean size, and at most 0.39 eV). Harder searches on other potentials found a form over 0.05 eV lower, in the bulk or at the boundary, in none of 40 random cases, and on the faces in 1 of 40.", "lab_check": "This sort missed its lab check, of segregation energies in metals. Differences between guests' enthalpies in one metal were off by 0.43 eV, or 139% of their measured size. The median of three of our higher-energy boundaries stood for a polycrystal. Ours is the lowest site's energy at 0 K, while a measurement is made hot, and averages over many sites.", "clean_boundary": {"method": "r²SCAN", "crystal": "bcc", "sigma": 13, "disorientation_deg": 22.62, "energy_J_m2": 1.951, "excess_volume_A": 0.21, "work_of_separation_J_m2": 4.9, "roomiest_hole_radius_A": 2.31, "roomiest_hole_radius_in_the_bulk_A": 1.76, "repeat_in_coincidence_cells": 1, "found_by": "A search of 3,068 trials on interatomic potentials, ranked by the learned PET-MAD, varied the grains' slide, the boundary's number of atoms and its repeat, at the crystal's composition. r²SCAN relaxed the lowest candidates, and this is the lowest of those that ended soundly, or the simplest that ties with it."}, "in_the_perfect_crystal": [{"form": "in place of Mo", "r²SCAN": {"site_without_the_guest": {"neighbours": "14 Mo at a mean 2.91 Å", "Voronoi_volume_A3": 15.6}, "guest_to_neighbours_A": {"Mo": [2.75, 2.75, 2.75, 2.75, 2.75, 2.75, 2.75, 2.75, 3.15, 3.15, 3.15, 3.15, 3.15, 3.15]}, "guest_Voronoi_volume_A3": 15.9, "largest_move_of_the_host_A": 0.02, "guest_Bader_charge_e": 0.61}}], "at_the_boundary": [{"form": "in place of Mo, on the plane (the roomiest site)", "such_places_per_nm2": 3.95, "r²SCAN": {"site_without_the_guest": {"neighbours": "15 Mo at a mean 3.09 Å", "Voronoi_volume_A3": 18.9}, "guest_to_neighbours_A": {"Mo": [2.93, 2.93, 2.93, 2.94, 2.96, 2.96, 2.97, 2.97, 3.15, 3.15, 3.19, 3.24, 3.24, 3.52, 3.52]}, "guest_Voronoi_volume_A3": 19.3, "largest_move_of_the_host_A": 0.05, "guest_Bader_charge_e": 0.69, "segregation_energy_eV": -0.35}}, {"form": "in place of Mo, 3.5 Å from the plane", "such_places_per_nm2": 7.9, "r²SCAN": {"site_without_the_guest": {"neighbours": "13 Mo at a mean 2.89 Å", "Voronoi_volume_A3": 15.7}, "guest_to_neighbours_A": {"Mo": [2.71, 2.71, 2.73, 2.73, 2.76, 2.76, 2.77, 2.77, 3.13, 3.15, 3.15, 3.15, 3.22]}, "guest_Voronoi_volume_A3": 16.0, "largest_move_of_the_host_A": 0.03, "guest_Bader_charge_e": 0.59, "segregation_energy_eV": 0.03}}, {"form": "in place of Mo, 1.6 Å from the plane", "such_places_per_nm2": 7.9, "r²SCAN": {"site_without_the_guest": {"neighbours": "14 Mo at a mean 2.93 Å", "Voronoi_volume_A3": 16.0}, "guest_to_neighbours_A": {"Mo": [2.67, 2.67, 2.73, 2.73, 2.85, 2.85, 2.89, 2.9, 3.03, 3.15, 3.15, 3.21, 3.22, 3.24]}, "guest_Voronoi_volume_A3": 16.4, "largest_move_of_the_host_A": 0.06, "guest_Bader_charge_e": 0.62, "segregation_energy_eV": 0.04}}, {"form": "in place of Mo, 2.2 Å from the plane", "such_places_per_nm2": 7.9, "r²SCAN": {"site_without_the_guest": {"neighbours": "12 Mo at a mean 2.89 Å", "Voronoi_volume_A3": 16.5}, "guest_to_neighbours_A": {"Mo": [2.65, 2.66, 2.72, 2.72, 2.87, 2.87, 2.95, 2.96, 3.04, 3.15, 3.15, 3.22, 3.28]}, "guest_Voronoi_volume_A3": 17.0, "largest_move_of_the_host_A": 0.07, "guest_Bader_charge_e": 0.54, "segregation_energy_eV": 0.08}}, {"form": "in place of Mo, 3.0 Å from the plane", "such_places_per_nm2": 7.9, "r²SCAN": {"site_without_the_guest": {"neighbours": "14 Mo at a mean 2.90 Å", "Voronoi_volume_A3": 15.4}, "guest_to_neighbours_A": {"Mo": [2.69, 2.69, 2.7, 2.71, 2.75, 2.75, 2.82, 2.83, 3.03, 3.09, 3.12, 3.15, 3.15, 3.26]}, "guest_Voronoi_volume_A3": 15.8, "largest_move_of_the_host_A": 0.04, "guest_Bader_charge_e": 0.61, "segregation_energy_eV": 0.18}}, {"form": "in place of Mo, on the plane (the tightest site)", "such_places_per_nm2": 3.95, "r²SCAN": {"site_without_the_guest": {"neighbours": "13 Mo at a mean 2.84 Å", "Voronoi_volume_A3": 15.0}, "guest_to_neighbours_A": {"Mo": [2.66, 2.66, 2.66, 2.66, 2.75, 2.75, 2.76, 2.76, 3.03, 3.03, 3.15, 3.15, 3.16]}, "guest_Voronoi_volume_A3": 15.4, "largest_move_of_the_host_A": 0.03, "guest_Bader_charge_e": 0.55, "segregation_energy_eV": 0.3}}], "lowest_form": {"segregation_energy_eV": {"r²SCAN": -0.35, "PBEsol": -0.36, "RPBE": -0.35}, "agreement": "The methods agree on the sign. In r²SCAN, PBEsol and RPBE the boundary binds the guest. They span 0.01 eV, or 3% of the largest."}, "cohesion": {"method": "The cell is parted at the weakest cut that was found for the clean boundary (others may be as weak) by 13 Å of vacuum, with a dipole correction, and relaxed. The change in the work of separation is the guest's energy on the faces less that in its lowest form at the boundary (Rice and Wang's measure), so a positive one strengthens it and a negative one embrittles it. This is ideal brittle parting, with no plasticity, and it matters only as far as the guest gathers there. r²SCAN relaxed 4 of the potential's forms on the faces.", "lab_check": "This sort passed its lab check, of the sign of a guest's effect on cohesion in metals. Most of those measurements are loose, and the size of the change is unchecked.", "with_the_guest_in_its_lowest_form_on_or_just_under_either_face": {"form": "in place of Mo, 1.6 Å beneath the outermost plane of a face", "r²SCAN": {"site_without_the_guest": {"neighbours": "13 Mo at a mean 2.87 Å", "Voronoi_volume_A3": 15.6}, "guest_to_neighbours_A": {"Mo": [2.71, 2.71, 2.78, 2.78, 2.8, 2.8, 2.81, 2.81, 3.09, 3.13, 3.13, 3.13, 3.21]}, "guest_Voronoi_volume_A3": 17.1, "largest_move_of_the_host_A": 0.22, "guest_Bader_charge_e": 0.68, "change_in_work_function_eV": 0.01, "segregation_energy_eV": 0.05}, "change_in_work_of_separation_eV_per_guest": {"r²SCAN": 0.4, "PBEsol": 0.45, "RPBE": 0.41}, "at_this_coverage": {"r²SCAN": {"J_m2": 0.08, "percent_of_the_clean_work": 1.7}}, "agreement": "The methods agree on the sign. In r²SCAN, PBEsol and RPBE it raises the work of separation of the boundary. They span 0.05 eV, or 11% of the largest."}, "with_the_guest_left_where_that_cut_finds_it": {"form": "in place of Mo, 0.5 Å beneath the outermost plane of a face, though open to the vacuum", "r²SCAN": {"site_without_the_guest": {"neighbours": "9 Mo at a mean 2.90 Å"}, "guest_to_neighbours_A": {"Mo": [2.67, 2.67, 2.7, 2.7, 3.09, 3.11, 3.12, 3.19, 3.2]}, "largest_move_of_the_host_A": 0.05, "guest_Bader_charge_e": 0.34, "change_in_work_function_eV": 0.01, "segregation_energy_eV": 0.29}, "change_in_work_of_separation_eV_per_guest": {"r²SCAN": 0.64, "PBEsol": 0.59, "RPBE": 0.63}, "at_this_coverage": {"r²SCAN": {"J_m2": 0.14, "percent_of_the_clean_work": 2.8}}, "agreement": "The methods agree on the sign. In r²SCAN, PBEsol and RPBE it raises the work of this parting, which isn't the easiest. They span 0.05 eV, or 8% of the largest."}}, "structure": {"about": "The lowest form at the boundary, relaxed in r²SCAN, in Å, from the guest outwards. The boundary is normal to z.", "cell": [[4.726, 8.033, 0.0], [-4.726, 8.033, 0.0], [0.0, 0.0, 26.383]], "atoms": "Ta 0.00 0.00 0.00; Mo -1.58 -1.86 1.62; Mo 1.58 -1.86 -1.62; Mo -1.59 -1.86 -1.62; Mo 1.59 -1.86 1.62; Mo -1.58 1.14 2.23; Mo 1.58 1.14 -2.23; Mo -1.60 1.14 -2.23; Mo 1.60 1.14 2.23; Mo 3.15 -0.06 0.00; Mo -3.15 -0.06 0.00; Mo 0.00 -3.19 0.00; Mo -0.01 2.97 -1.28; Mo 0.01 2.97 1.28; Mo 0.01 -0.65 3.46; Mo -0.01 -0.65 -3.46; Mo -3.15 -0.65 3.47; Mo 3.15 -0.65 -3.47; Mo -3.16 -0.65 -3.47; Mo 3.16 -0.65 3.47; Mo -0.01 -3.73 -2.98; Mo 0.01 -3.74 2.98; Mo -0.01 2.42 -4.18; Mo 0.01 2.42 4.18; Mo -1.57 4.81 0.00; Mo 1.57 4.81 0.00; Mo -1.56 -5.05 1.26; Mo 1.56 -5.05 -1.26; Mo 1.59 -5.05 1.26; Mo -1.59 -5.05 -1.26; Mo -1.57 4.31 2.98; Mo 1.57 4.31 -2.98; Mo 1.59 4.31 2.98; Mo -1.58 4.31 -2.98; Mo -1.57 -2.50 4.75; Mo 1.57 -2.50 -4.75; Mo 1.58 -2.50 4.75; Mo -1.58 -2.50 -4.75; Mo -1.57 0.58 5.34; Mo 1.57 0.58 -5.34; Mo 1.58 0.58 5.34; Mo -1.58 0.58 -5.34; Mo -3.14 2.42 4.17; Mo 3.14 2.42 -4.17; Mo -3.16 2.42 -4.17; Mo 3.16 2.42 4.17; Mo 0.01 6.18 1.61; Mo 0.00 6.18 -1.61; Mo 0.00 -1.27 6.60; Mo 0.00 -1.27 -6.60; Mo -1.57 3.68 5.99; Mo 1.57 3.68 -5.99; Mo 1.58 3.68 5.99; Mo -1.58 3.68 -5.99; Mo -0.01 -6.90 -2.20; Mo 0.01 -6.90 2.20; Mo -0.01 5.54 -4.74; Mo 0.01 5.54 4.74; Mo 0.01 -4.35 5.99; Mo 0.00 -4.35 -5.99; Mo -3.15 -1.27 6.60; Mo 3.15 -1.27 -6.60; Mo -3.15 -1.27 -6.60; Mo 3.16 -1.27 6.60; Mo 0.00 1.81 -7.21; Mo 0.01 1.81 7.21; Mo -3.15 1.81 7.21; Mo 3.15 1.81 -7.21; Mo -3.15 1.81 -7.21; Mo 3.16 1.81 7.21; Mo -1.57 -0.05 8.46; Mo 1.58 -0.05 8.46; Mo 1.57 -0.05 -8.46; Mo -1.58 -0.05 -8.46; Mo -1.57 -3.12 7.87; Mo 1.57 -3.12 -7.87; Mo -1.58 -3.12 -7.87; Mo 1.58 -3.12 7.87; Mo 0.01 -7.45 5.34; Mo -0.01 -7.45 -5.34; Mo 0.00 4.91 7.87; Mo 0.00 4.91 -7.87; Mo -1.57 3.08 9.02; Mo 1.58 3.08 9.02; Mo 1.57 3.08 -9.02; Mo -1.58 3.08 -9.02; Mo 0.00 -1.89 9.74; Mo 0.00 -1.89 -9.74; Mo 0.00 1.19 10.22; Mo 0.00 1.19 -10.22; Mo 0.00 -4.96 9.02; Mo 0.00 -4.96 -9.03; Mo -3.15 -1.89 9.74; Mo 3.15 -1.89 -9.74; Mo 3.15 -1.89 9.74; Mo -3.15 -1.89 -9.74; Mo -3.15 1.19 10.22; Mo 3.15 1.19 -10.22; Mo 3.15 1.19 10.22; Mo -3.15 1.19 -10.22; Mo 0.00 7.98 8.45; Mo 0.00 7.99 -8.46; Mo -1.58 -3.67 11.00; Mo 1.57 -3.67 -11.00; Mo 1.58 -3.67 11.00; Mo -1.58 -3.67 -11.00; Mo 1.58 -0.69 11.58; Mo -1.58 -0.69 11.58; Mo 1.58 -0.69 -11.59; Mo -1.58 -0.69 -11.59; Mo 0.00 4.36 11.00; Mo 0.00 4.36 -11.00; Mo 1.58 2.51 11.92; Mo -1.58 2.51 11.92; Mo 1.58 2.51 -11.92; Mo -1.58 2.51 -11.92; Mo 0.00 -5.53 11.92; Mo 0.00 -5.53 -11.92; Mo 0.00 0.67 13.19; Mo 0.00 -2.48 13.19; Mo 3.15 0.67 13.19; Mo -3.15 0.67 13.19; Mo 0.00 7.34 11.58; Mo 0.00 7.34 -11.59; Mo 3.15 -2.48 13.19; Mo -3.15 -2.48 13.19"}, "run_times": ["relaxations with the learned potential PET-MAD, which propose the guest's sites, 3 runs (126 to 128 atoms): 106 to 264 s each on 16 vCPUs (AMD EPYC, Intel Xeon).", "r²SCAN relaxation, 12 runs (126 to 129 atoms): 153 to 1,463 s each on 8 vCPUs (AMD EPYC, Intel Xeon).", "r²SCAN single point, with a search for lower electronic states, in the DFT code, 10 runs (126 to 128 atoms): 340 to 3,725 s each on 16 vCPUs (AMD EPYC, AMD EPYC 9755, Intel Xeon).", "r²SCAN single point, with a search for lower electronic states, in the DFT code, 3 runs (126 to 128 atoms): 33 to 65 s each on one H200.", "PBEsol stresses of the perfect crystal, for its lattice, in the DFT code (1 atoms): 5 s on 16 vCPUs (AMD EPYC).", "PBEsol single point, with a search for lower electronic states, in the DFT code, 3 runs (126 to 128 atoms): 19 to 24 s each on one H200.", "PBEsol single point, with a search for lower electronic states, in the DFT code, 4 runs (126 to 128 atoms): 144 to 486 s each on 16 vCPUs (AMD EPYC).", "RPBE stresses of the perfect crystal, for its lattice, in the DFT code (1 atoms): 4 s on 16 vCPUs (AMD EPYC).", "RPBE single point, with a search for lower electronic states, in the DFT code, 3 runs (126 to 128 atoms): 18 to 25 s each on one H200.", "RPBE single point, with a search for lower electronic states, in the DFT code, 4 runs (126 to 128 atoms): 100 to 771 s each on 16 vCPUs (AMD EPYC, Intel Xeon).", "r²SCAN relaxation (126 atoms): 16 s on one H200.", "r²SCAN relaxation, 5 runs (126 atoms): 315 to 1,046 s each on 16 vCPUs (AMD EPYC, Intel Xeon)."]}